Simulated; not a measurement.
{"series": "Pairs of an interstitial H with a defect on a site of Al in α-Al2O3, at the charge -2", "what_changes": "the partner", "about": "These values are gathered from the members' own records, and the series may have further members that aren't given here. A pair of members is compared in the methods that have both. The methods disagree on it if two put it in opposite orders, each by more than any stated margin, and it's otherwise too close to tell if one is within that margin. Signs are counted likewise. A percentage is null where the mean size is within the margin. Agreement between methods doesn't show that they're right.", "quantities": [{"quantity": "the relaxation volume with the Fermi level tied to the valence band's edge, in Å³", "methods_and_checks": ["Plane-wave PAW DFT, from supercells' stresses, with each method on its own lattice. Against measurements, and as a share of their mean size, HSE06 missed the volumes of 12 dopants in Si, Ge, GaAs and diamond by 20% on average, the pressure shifts of 16 levels in Si, Ge, GaAs and InP by 19%, and the traceless dipoles of 6 defects in Si and diamond by 26%, with every clear sign right. Most of those levels' shifts are largely the band's own. No other host was checked, and so no oxide or nitride."], "members": [{"member": "Ge on a site of Al", "HSE06": 18.7, "DD-r²SCAN": 18.4, "r²SCAN": 18.6}, {"member": "Mg on a site of Al", "note": "In the search this pair lay above its separated parts at every Fermi level, so it isn't bound, and would last only while they can't move.", "HSE06": 10.6, "DD-r²SCAN": 10.3, "r²SCAN": 10.5}, {"member": "a vacancy of Al", "HSE06": 4.4, "DD-r²SCAN": 4.2, "r²SCAN": 4.1, "HSEsol": 3.8}], "agreement": {"margin": 0.7, "all methods": {"on_each_member's_sign": {"agree": 3, "disagree": 0}, "on_each_pair's_order": {"agree": 3, "disagree": 0}}, "DD-r²SCAN against HSE06": {"on_each_member's_sign": {"agree": 3, "disagree": 0}, "on_each_pair's_order": {"agree": 3, "disagree": 0}, "mean_difference": -0.267, "mean_absolute_difference_as_percent_of_the_mean_size": 2.4, "mean_absolute_difference_in_changes_between_members_as_percent_of_their_mean_size": 0.7}, "r²SCAN against HSE06": {"on_each_member's_sign": {"agree": 3, "disagree": 0}, "on_each_pair's_order": {"agree": 3, "disagree": 0}, "mean_difference": -0.167, "mean_absolute_difference_as_percent_of_the_mean_size": 1.5, "mean_absolute_difference_in_changes_between_members_as_percent_of_their_mean_size": 1.4}}}]}